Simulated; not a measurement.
{"reaction": "Hf(CH3)2Cp2 + HOSiH2OSiH2OH → Hf(OSiH2OSiH2OH)(CH3)2Cp + CpH", "site": "HOSiH2OSiH2OH stands for a pair of neighbouring silanols. The surface is silica.", "what": "Exchange. It was sought as a relay, in which the first OH binds to the molecule's centre and gives its H to the second OH, which gives its own to the ligand.", "abbreviations": {"CpH": "cyclopentadiene, C5H6", "Cp": "cyclopentadienyl, C5H5"}, "about": "In area-selective deposition, unwanted growth often starts at a few sites or flaws of the surface that should stay bare. This is one first reaction at such a site, of a precursor, a fragment of one, an inhibitor, a co-reactant or a by-product. The second reactant is a small molecule that stands for one site of a surface, and its other groups only cap the bonds that would go on into the solid. It's free in the gas, so it lacks the solid's stiffness, crowding and neighbouring sites, and a cap that bends round and binds can set a value or a trend. Each molecule is taken as a monomer, though some dimerise, as many of Al's do. The entropies and rates are those of two free molecules, so they don't give a chance of sticking to a surface. The reaction was listed by rule, so the same pair may react faster in another way, and its molecules may never have been made. A complex may be held by a cap, and needn't be the lowest. Formulas show which atoms were joined at the start, and no multiple bonds.", "method": {"program": "PySCF 2.15.1, in Gaussian basis sets with density fitting. Elements beyond Kr have scalar-relativistic core potentials, and lighter ones no relativity.", "search": "The learned potential OrbMol-v2 searched each molecule's shapes, conformers and spins. It sought the path from random guesses with the bonds half made, and by drawing the free molecules together, and followed each saddle down on both sides. Isomers of one complex are taken to interconvert freely.", "structures": "The lowest few forms of each molecule and the lowest path's saddles were relaxed in ωB97X-D3(BJ), in def2-TZVP with def2-SVP on C and H. So were that path's intermediates, and the reactants' complex and the deepest one where the potential binds them by over 34 kJ/mol, in one whole spin. That functional also gave the harmonic vibrations (by finite differences), the dipoles, the Mayer bond orders and the Hirshfeld charges, whose free atoms are spherical, spin-restricted Hartree–Fock ones.", "energies": "Single points on those structures in def2-TZVPD, with no counterpoise correction. ωB97M-V is the main method, and each molecule has the spin that is lowest in it. Open shells are unrestricted, and so is a singlet saddle, pair's complex or molecule with a partly filled d shell, where ωB97X-D3(BJ) finds that lower. Those states were tested for stability only in that functional, from which the others start. The d⁰ molecules of Cr, Ru and Os were tested too, unless a doubt says otherwise, but are taken as open shells only where all four functionals prefer that by 8 kJ/mol or more, since exact exchange favours it. Other singlet molecules are restricted and untested. r²SCAN has no exact exchange, and usually puts barriers too low. Spin–orbit coupling is left out, but for the levels of free O, OH and halogen atoms, which are from separate first-order PBE0 runs in our DFT code.", "thermal_terms": "Ideal gases at 1 bar, of rigid rotors with unscaled harmonic vibrations, each in one conformer. The entropy of modes under about 100 cm⁻¹ is damped by Grimme's formula. All the methods share these terms."}, "known_errors": ["Against measurements on small molecules, ωB97M-V missed three of our five marks. Its reaction enthalpies are off by 7 kJ/mol on average (8%) in 27 cases with no transition metal, which passed, and by 20 (24%) in 14 with one, which missed. Its 16 rates of abstraction are off threefold on average, which passed. Its 12 other rates are off twentyfold, and their changes between like cases by 106%, which missed. The worst are its only two of transition metals: Ti(NMe2)4 with NH3 is ten million times too slow, for no known reason, and Fe(CO)4 with H2, which changes spin, 20,000 times too fast. Its 20 activation energies are off by 7 kJ/mol (42%), which missed. In that order CCSD(T), which lacks that Ti case, is off by 6%, 16%, elevenfold, eightfold and 21%. Four more cases have no calculated rate. Nearly all the rates are of silanes and germanes, and none is of Mo, W, Ru, Rh or Ir, nor of an exchange between centres, a silylation, an addition to an oxo or a transfer of O.", "In 47 random cases with a rate, most of them small, a separate search from other random starts gave one over ten times higher in 1 (2%), by 300,000 times, and over ten times lower in 2.", "DFT refines only the potential's lowest saddle for a stage, unless that fails. ", "No site's model was checked against a measurement on a surface. So a small difference between two sites may be chance."], "molecules": {"Hf(CH3)2Cp2": {"spin": "singlet", "reacting_bonds": ["Hf–C 2.50 Å, order 0.35; summed over that group's 5 donor atoms, 1.67"], "charges_e": ["Hf +0.53"], "dipole_D": 1.9, "symmetry_number": 2}, "HOSiH2OSiH2OH": {"spin": "singlet", "reacting_bonds": ["H–O 0.97 Å, order 0.93", "H–O 0.96 Å, order 0.94"], "dipole_D": 2.44, "symmetry_number": 1}, "Hf(OSiH2OSiH2OH)(CH3)2Cp": {"spin": "singlet", "reacting_bonds": ["Hf–O 2.00 Å, order 0.86", "H–O 0.96 Å, order 0.90"], "charges_e": ["Hf +0.65"], "dipole_D": 2.72, "symmetry_number": 1}, "CpH": {"spin": "singlet", "reacting_bonds": ["H–C 1.11 Å, order 0.92"], "dipole_D": 0.49, "symmetry_number": 2}}, "doubts": ["Some of these results are doubtful; see the notes after them."], "notes_on_the_results": {"doubts": ["In the product the new group has bent back and binds the metal again (Hf–O 2.49 Å, order 0.23), which lowers its enthalpy and entropy. A surface may not allow that, unless it's by a neighbouring group of the site itself.", "On the potential the singlet saddle's descent towards the reactants stops in a strained form, about 26 kJ/mol over them. The way between the two wasn't sought, so the barrier may be higher."]}, "run_times": ["search over shapes, conformers and spins, with the learned potential OrbMol-v2, 2 runs (29 atoms): 193 to 235 s each on 16 vCPUs (AMD EPYC).", "ωB97X-D3(BJ) relaxations and vibrations, and single points in four functionals, in PySCF, 2 runs (11 to 29 atoms): 267 to 4,411 s each on 8 vCPUs (AMD EPYC).", "search over shapes, conformers and spins, with the learned potential OrbMol-v2, 2 runs (11 atoms): 20 to 36 s each on 4 vCPUs (AMD EPYC, Intel Xeon).", "ωB97X-D3(BJ) relaxations and vibrations, and single points in four functionals, in PySCF (29 atoms): 5,577 s on 16 vCPUs (AMD EPYC).", "ωB97X-D3(BJ) relaxations and vibrations, and single points in four functionals, in PySCF (11 atoms): 154 s on 4 vCPUs (AMD EPYC).", "search for a reaction's path, with the learned potential OrbMol-v2, 2 runs (40 atoms): 2,677 to 4,731 s each on 16 vCPUs (AMD EPYC, Intel Xeon).", "ωB97X-D3(BJ) saddle search and vibrations, and single points in four functionals, in PySCF, 2 runs (40 atoms): 9,359 to 26,691 s each on 32 vCPUs (AMD EPYC, Intel Xeon).", "ωB97X-D3(BJ) relaxation of a complex, its vibrations, and single points in four functionals, in PySCF, 3 runs (40 atoms): 7,450 to 9,569 s each on 32 vCPUs (AMD EPYC)."]}